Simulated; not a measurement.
{"formula": "FrGdCdSe3", "space_group": "Cmcm", "property": "magnetic ground state among collinear orders", "method": {"name": "r²SCAN+rVV10", "program": "dft", "known_error": "On compounds whose moments are Gd's in our tests, it told rightly whether a magnet has a net moment or is an antiferromagnet in 74 of 88, and gave a net moment to 14 of the 68 antiferromagnets."}, "notes": ["The moments are spins alone, and a site's is that within a sphere whose radius is about 0.4 of its atom's shortest bond.", "The values with spin–orbit coupling rest on a further run, with no atom moved and the spins started along c. All the others leave it out.", "Nearly all the compounds of Fr from which the hull is built are copies of like elements' compounds, so a missing competing phase is likelier than usual.", "The gap in r²SCAN+rVV10 is typically 20 to 30% too narrow, by our tests.", "With spin–orbit coupling a gap in r²SCAN+rVV10 is usually too narrow, so it needn't be nearer the real one than the gap without."], "caution": "Some of these results are doubtful; see the notes after them.", "values": {"magnetic_order": "antiferromagnetic", "kind_of_order_is_decided_in_this_method": true, "net_moment_μB_per_formula_unit": 0.0, "site_moments_μB": {"Gd": [6.99, -6.99]}, "with_spin_orbit": {"sizes_of_spin_moments_μB": {"Gd": 6.96}}, "without_it_on_the_same_k_points": {"sizes_of_spin_moments_μB": {"Gd": 6.99}}, "list_of_orders": [{"order": "the ground state's order (spins opposed in all of the Gd–Gd pairs at 4.29 Å, all at 5.59 Å and half at 8.34 Å)", "energy_meV_per_magnetic_atom": -2.3}, {"order": "spins opposed in all of the Gd–Gd pairs at 4.29 Å, half at 5.59 Å and half at 8.34 Å", "energy_meV_per_magnetic_atom": -1.9}, {"order": "spins opposed in all of the Gd–Gd pairs at 4.29 Å, none at 5.59 Å and half at 8.34 Å", "energy_meV_per_magnetic_atom": -1.4}, {"order": "spins opposed in none of the Gd–Gd pairs at 4.29 Å, all at 5.59 Å and none at 8.34 Å", "energy_meV_per_magnetic_atom": -1.0}, {"order": "parallel spins", "energy_meV_per_magnetic_atom": 0}]}, "structure": {"cell": {"a": 4.287, "b": 16.117, "c": 11.174}, "sites": [["Fr", "4c", 0, 0.2577, 0.25], ["Gd", "4a", 0, 0, 0], ["Cd", "4c", 0, 0.5425, 0.25], ["Se", "4c", 0, 0.9426, 0.25], ["Se", "8f", 0, 0.3807, 0.5456]], "relaxed_in": "r²SCAN+rVV10", "starting_structure": "a guess, made by putting other elements into another crystal's structure, with its cell estimated from like compounds, by learned potentials and a fit to DFT's volumes"}, "ground_state": {"method": "r²SCAN+rVV10", "program": "dft", "energy_above_hull_meV_per_atom": 0}, "notes_on_the_results": {"notes": ["By their coarse meshes of k-points, the list's energies can be several meV off.", "Spins are opposed in all of the Gd–Gd pairs at 4.29 Å and in all at 5.59 Å. The spins form alternating (112) layers, 3.3 Å apart. The pairs that Se bridges at over 140° are Gd–Se–Gd at 5.59 Å (143°), all opposed.", "This is the lowest state found from nine collinear starts. The list's distances and energies, per Gd, are from rougher runs with fewer k-points, on the structure relaxed from parallel spins. With the full k-points, and relaxed only where that promised a gain, this state lies 2.0 meV per Gd below parallel spins. Relaxing this order promised next to no gain, so its structure is the one to which the parallel start relaxed. The list leaves out further states, from −1.0 up.", "The ground state's band edges weren't searched for again with spin–orbit coupling, so its gap with that may be too wide."]}}